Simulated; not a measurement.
{"formula": "RaP2", "space_group": "P2_1/c", "property": "Bader charges", "method": {"name": "r²SCAN+rVV10, with Bader's analysis of the density", "program": "our DFT code", "known_error": "In our tests on over 100 crystals, our DFT code's and VASP's mean charges of an element differed by 0.01 e in the median, and by about 0.3 e at most, in perchlorates, where our DFT code's match a calculation with all the electrons."}, "notes": ["A Bader charge is not an oxidation state: in a salt it's usually smaller, and in an alloy it also counts how the atoms share the space.", "Our own script averages the atoms' charges, and gives any maximum of the density on a bond between two like atoms of a non-metal or metalloid to those atoms.", "The values leave out spin–orbit coupling.", "The remaining notes are on the crystal's structure and ground state.", "Nearly all the compounds of Ra from which the hull is built are copies of like elements' compounds, so a missing competing phase is likelier than usual."], "caution": "The crystal's structure or ground state is in some doubt; see the notes after the results.", "structure": {"cell": {"a": 6.527, "b": 12.347, "c": 7.859, "beta": 126.56}, "sites": [["Ra", "2a", 0, 0, 0], ["Ra", "4e", 0.2735, 0.1561, 0.6601], ["P", "4e", 0.1798, 0.7102, 0.3485], ["P", "4e", 0.3212, 0.6253, 0.9781], ["P", "4e", 0.4317, 0.6128, 0.3087]], "relaxed_in": "r²SCAN+rVV10", "starting_structure": "a guess, made by putting other elements into another crystal's structure, with its cell estimated from like compounds, by learned potentials and a fit to DFT's volumes"}, "values": {"mean_charges_e": {"Ra": 1.41, "P": -0.71}, "mean_basin_volumes_Å3": {"Ra": 31.1, "P": 26.8}}, "ground_state": {"method": "r²SCAN+rVV10", "program": "our DFT code", "energy_above_hull_meV_per_atom": 0, "magnetic_order": "none"}, "notes_on_the_results": {"notes": ["The remaining notes are on the crystal's structure and ground state.", "The crystal's relaxation began in space group Pc with 18 atoms in the primitive cell, and ended within 0.03 Å of the higher symmetry of space group P2_1/c.", "At its size, the gap in r²SCAN+rVV10 is typically 20 to 40% too narrow, by our tests, and can be under half the real one."]}, "run_times": {"this_property": ["Our DFT code, r²SCAN+rVV10 single point with Bader charges (18 atoms, 80 k-points): 37 s on 16 vCPUs (Intel Xeon)."]}}